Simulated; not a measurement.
{"formula": "LiTaTe3O12", "space_group": "P1", "property": "band gap", "method": {"name": "HSE06, without phonons or spin–orbit coupling, but for the values that name the coupling", "program": "dft", "known_error": "In our tests on 25 oxides of early transition metals to which it gave 2 to 4 eV, HSE06 missed the measured gap, mostly an edge of absorption, by 0.4 eV on average, and was usually too wide."}, "notes": ["Whether the gap is direct is left open, since the calculated cell is nearly 2 copies of a smaller one, whose bands it folds together.", "The change that spin–orbit coupling makes to the gap is from HSE06 made self-consistent with it."], "structure": {"cell": {"a": 5.051, "b": 5.303, "c": 7.332, "alpha": 86.44, "beta": 89.95, "gamma": 89.89}, "sites": [["Li", "1a", -0.0025, -0.0097, -0.0036], ["Ta", "1a", 0.9919, 0.5665, 0.7783], ["Te", "1a", 0.4915, 0.0717, 0.7822], ["Te", "1a", 0.4993, 0.0709, 0.2888], ["Te", "1a", 0.997, 0.5663, 0.2872], ["O", "1a", 0.1139, 0.5709, 0.5292], ["O", "1a", 0.1877, 0.8827, 0.2214], ["O", "1a", 0.1869, 0.2535, 0.8505], ["O", "1a", 0.2972, 0.777, 0.8448], ["O", "1a", 0.3071, 0.3762, 0.2209], ["O", "1a", 0.3675, 0.0703, 0.5332], ["O", "1a", 0.6258, 0.0741, 0.039], ["O", "1a", 0.6761, 0.3773, 0.7334], ["O", "1a", 0.6878, 0.7625, 0.353], ["O", "1a", 0.802, 0.8894, 0.7409], ["O", "1a", 0.8095, 0.2574, 0.3506], ["O", "1a", 0.8898, 0.5846, 0.043]], "relaxed_in": "r²SCAN", "starting_structure": "a guess, made by putting other elements into another crystal's structure, and relaxing or resizing it with learned potentials"}, "values": {"band_gap_eV": 3.49, "gap_type": null, "least_direct_gap_eV": null, "band_gap_with_spin_orbit_eV": 3.5}, "ground_state": {"method": "r²SCAN", "program": "dft", "energy_above_hull_meV_per_atom": 4, "band_gap_eV": 2.47, "band_gap_with_spin_orbit_eV": 2.47, "magnetic_order": "none"}, "run_times": {"this_property": ["HSE06 single point with band energies, 2 runs (17 atoms): 10 s (24 k-points, bands at 1 k-point) and 56 s (60 k-points, bands at 7 k-points) on 16 vCPUs.", "HSE06+SOC single point with band energies (17 atoms, 24 k-points, bands at 1 k-point): 3.0 min on 16 vCPUs (Intel Xeon).", "Together these used 66 vCPU-minutes."]}}